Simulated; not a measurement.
{"formula": "LiGdAu2", "space_group": "P6_3/mmc", "property": "magnetic ground state among collinear orders", "method": {"name": "r²SCAN", "program": "dft", "known_error": "On compounds whose moments are Gd's in our tests, it told rightly whether a magnet has a net moment or is an antiferromagnet in 74 of 88, and gave a net moment to 14 of the 68 antiferromagnets. Its competing phases and elements may have used any of our builds. Put on one zero, their energies agreed within 0.13 meV per atom in nine of ten, but about one magnetic run in fifty ended in another state."}, "notes": ["The moments are spins alone, and a site's is that within a sphere whose radius is about 0.4 of its atom's shortest bond.", "The values with spin–orbit coupling rest on a further run, with no atom moved and the spins started along c. All the others leave it out.", "r²SCAN can choose the wrong magnetic order in a metal."], "caution": "Some of these results are doubtful; see the notes after them.", "values": {"magnetic_order": "antiferromagnetic", "kind_of_order_is_decided_in_this_method": true, "net_moment_μB_per_formula_unit": 0.0, "site_moments_μB": {"Gd": [7.11, -7.11]}, "with_spin_orbit": {"sizes_of_spin_moments_μB": {"Gd": 7.08}}, "without_it_on_the_same_k_points": {"sizes_of_spin_moments_μB": {"Gd": 7.11}}, "list_of_orders": [{"order": "the ground state's order (spins opposed in 2/3 of the Gd–Gd pairs at 4.53 Å and 2/3 at 5.29 Å)", "energy_meV_per_magnetic_atom": -0.8}, {"order": "spins opposed in 2/3 of the Gd–Gd pairs at 4.53 Å and half at 5.29 Å", "energy_meV_per_magnetic_atom": -0.5}, {"order": "parallel spins", "energy_meV_per_magnetic_atom": 0}, {"order": "spins opposed in none of the Gd–Gd pairs at 4.53 Å and half at 5.29 Å", "energy_meV_per_magnetic_atom": 5.0}]}, "structure": {"cell": {"a": 4.528, "c": 9.196}, "sites": [["Li", "2a", 0, 0, 0], ["Gd", "2c", "1/3", "2/3", 0.25], ["Au", "4f", "1/3", "2/3", 0.5824]], "relaxed_in": "r²SCAN", "starting_structure": "a guess, made by putting other elements into another crystal's structure, and relaxing or resizing it with learned potentials"}, "ground_state": {"method": "r²SCAN", "program": "dft", "energy_above_hull_meV_per_atom": 0}, "notes_on_the_results": {"notes": ["By their coarse meshes of k-points, the list's energies can be several meV off.", "Learned potentials relaxed some other structures of this formula and put them higher, and DFT didn't calculate them, so one may still be lower.", "Spins are opposed in 2/3 of the Gd–Gd pairs at 4.53 Å and in 2/3 at 5.29 Å. The spins form alternating (110) layers, 2.3 Å apart.", "This is the lowest state found from six collinear starts. The list's distances and energies, per Gd, are from rougher runs with fewer k-points, on the structure relaxed from parallel spins. With the two compared states relaxed and with the full k-points, this state lies 6.1 meV per Gd below parallel spins. The list leaves out further states, from +5.6 up.", "In its magnetic order, a distortion strains the crystal by up to 0.2%, which is averaged out in the structure that is given."]}}